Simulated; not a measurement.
{"material": "Pnma LaRhO₃(001) on P6₃/m Si₃N₄(10-10)", "family": "junctions of semiconductors and insulators", "design": {"substrate": "Si3N4", "film": "LaRhO3", "fit": 1}, "method": "One abrupt interface between two stoichiometric slabs in vacuum, at 0 K, with the film strained to the substrate. Each crystal was relaxed beforehand in r²SCAN+rVV10 in VASP. The learned potential PET-MAD ranked its faces and endings, and with D3 chose the arrangement, and but for a ferromagnet set the film's thinning and inner displacements and each slab's far face, which DFT holds as they are. r²SCAN+rVV10 in our DFT code (PAW, 480 eV, dipole correction) relaxed up to 6 Å on each side of the interface, and the same atoms of each slab alone, for up to three pairs of endings. The values are those of the pair with the highest work of separation less what its two cuts cost in the potential. Band edges are those of the unstrained bulk crystals in HSE06, plus any spin–orbit shift from r²SCAN in VASP, lined up by the atoms' potentials in each slab's middle, and followed to the interface along any field there.", "check_against_measurements": {"summary": "The valence offsets were compared with published measurements on 103 pairs, whatever face was measured, and the conduction offsets on 40, many of them derived from measured gaps. They were 0.91 and 0.93 eV off (root mean square). Half of the valence offsets were within 0.38 eV, but 19 missed by over 1 eV, and the worst by 3.9 eV. Sorted afterwards, those with a face that is said to be made neutral by a partly filled plane, or with a warning of a field, did no better than predicting no change, and those with a gap of over 6 eV were about 1.2 eV off. The work and the dipole are unchecked. About a fifth of the library was added after this comparison: most of its magnets, ordered alloys and semimetals, every crystal of over 24 atoms, and those with Pr, Nd or a noble gas.", "properties": {"valence offset": {"bar": "missed, with a mean error in a change of 0.92 eV, against a bar of 0.35 and 1.76 for predicting no change", "least_change_taken_as_resolved": "0.95 eV"}, "conduction offset": {"bar": "missed, with a mean error in a change of 0.70 eV, against a bar of 0.35 and 1.42 for predicting no change", "least_change_taken_as_resolved": "0.95 eV"}}}, "warnings": ["Nothing tests whether the two crystals would react, or whether this interface could be grown. Other faces, endings or oxygen contents can give very different values."], "caution": "Some of these results are doubtful; see the notes after them.", "substrate": {"formula": "Si3N4", "space_group": "P6_3/m", "lattice_lengths_A": [7.597, 7.597, 2.903], "face": "(10-10)", "cells_in_the_ending": 1, "outer_planes_before_relaxing": "Si, N₃ at 0.6 Å, Si at 1.1 Å, Si at 1.5 Å", "hse06_gap_eV": 5.79, "spin_orbit_coupling_included": false, "bare_ionisation_energy_eV": 7.53, "bare_electron_affinity_eV": 1.74}, "film": {"formula": "LaRhO3", "space_group": "Pnma", "lattice_lengths_A": [5.721, 7.881, 5.514], "face": "(001)", "cells_in_the_ending": 1, "outer_planes_before_relaxing": "O₂, O at 0.5 Å, La₂Rh₂ at 1.1 Å, O at 1.6 Å", "hse06_gap_eV": 2.15, "spin_orbit_coupling_included": true, "bare_ionisation_energy_eV": 5.6, "bare_electron_affinity_eV": 3.46}, "fit": "1 cell of LaRhO₃(001) on 2 of Si₃N₄(10-10), with [100] along [0001], in 44.1 Å² and 164 atoms; the film is strained by +1.5% and −3.6% in the plane and +1.0% along its normal", "values": {"valence_offset_eV": 0.38, "conduction_offset_eV": -3.26, "work_of_separation_J_per_m2": 2.21, "shortest_distance_across_A": 1.42, "interface_dipole_eV": -1.54, "alignment": "straddling (type I), with the lower conduction edge in LaRhO₃ and the higher valence edge in LaRhO₃"}, "standard_errors": {"valence_offset_eV": 0.05, "conduction_offset_eV": 0.05}, "definitions": {"valence_offset_eV": "The film's valence edge less the substrate's.", "conduction_offset_eV": "The film's conduction edge less the substrate's.", "work_of_separation_J_per_m2": "The energy to part the interface into two relaxed slabs, with the film still strained.", "shortest_distance_across_A": "The shortest distance between an atom of the substrate and one of the film.", "interface_dipole_eV": "How far joining raises the film's levels against the substrate's, from where a common vacuum level puts them.", "standard_errors": "Rough allowances for tied endings, a field in a slab or charge in r²SCAN's bands. They aren't statistical, and leave out the method's own error."}, "search": ["the learned potential PET-MAD, with D3's dispersion, relaxed 32 placings, and has a work of separation of 2.24 J/m² for this one", "Si₃N₄ ends, before relaxing and in one cell of its face, in Si, N₃ at 0.6 Å, Si at 1.1 Å, Si at 1.5 Å", "LaRhO₃ ends, before relaxing and in one cell of its face, in O₂, O at 0.5 Å, La₂Rh₂ at 1.1 Å, O at 1.6 Å"], "other_endings": [], "bonding": "shortest distance across 1.42 Å (O–N, the film's atom first); contacts within 1.17 times their covalent radii and 0.7 Å of both atoms' shortest: O–N 2.3 per nm² at 1.42 Å, O–Si 2.3 per nm² at 1.66 Å, Rh–Si 2.3 per nm² at 2.26 Å, La–N 6.8 per nm² at 3.09–3.19 Å, La–Si 2.3 per nm² at 3.38 Å", "structure": {"cell_A": [[5.805, 0.0, 0.0], [0.0, 7.597, 0.0], [0.0, 0.0, 53.76]], "symbols": "Si N N N Si Si N N Si Si N N N Si Si N N N Si Si N N Si Si N N N Si Si N N N Si Si N N Si Si N N N Si Si N N N Si Si N N Si Si N N N Si Si N N N Si Si N N Si Si N N N Si Si N N N Si Si N N Si Si N N N Si O O O La Rh Rh La O O O O O O La Rh Rh La O O O O O O La Rh Rh La O O O O O O La Rh Rh La O O O O O O La Rh Rh La O O O O O O La Rh Rh La O O O O O O La Rh Rh La O O O O O O La Rh Rh La O O O", "substrate_atoms": 84, "positions_from_the_learned_potential_A": [[0.72, 7.37, 6.72], [2.18, 3.79, 6.54], [2.18, 6.57, 6.66], [0.73, 1.39, 6.84], [2.18, 2.33, 7.25], [2.18, 5.01, 7.62], [0.73, 5.27, 8.57], [2.18, 2.35, 9.0], [0.73, 2.41, 9.95], [0.72, 5.4, 10.31], [2.18, 6.23, 10.75], [0.73, 1.01, 10.97], [0.73, 3.8, 10.97], [2.18, 0.22, 11.46], [0.73, 3.58, 12.69], [2.18, 7.6, 13.17], [2.18, 2.78, 13.19], [0.73, 5.17, 13.39], [2.18, 6.0, 13.84], [2.18, 1.38, 14.22], [0.73, 1.41, 15.16], [2.18, 6.19, 15.57], [0.73, 6.22, 16.52], [0.73, 1.59, 16.89], [2.18, 2.43, 17.34], [0.73, 4.82, 17.54], [0.73, 0.0, 17.56], [2.18, 4.01, 18.04], [0.73, 7.38, 19.27], [2.18, 3.78, 19.74], [2.18, 6.57, 19.75], [0.73, 1.36, 20.02], [2.19, 2.21, 20.45], [2.19, 5.16, 20.76], [0.74, 5.2, 21.69], [2.21, 2.48, 22.17], [0.73, 2.46, 23.07], [0.74, 5.42, 23.39], [2.2, 6.22, 23.88], [0.8, 0.96, 23.86], [0.64, 3.86, 24.09], [2.22, 0.22, 24.55], [3.63, 7.37, 6.72], [5.08, 3.79, 6.54], [5.08, 6.57, 6.66], [3.63, 1.39, 6.84], [5.08, 2.33, 7.25], [5.08, 5.01, 7.62], [3.63, 5.27, 8.57], [5.08, 2.35, 9.0], [3.63, 2.41, 9.95], [3.63, 5.4, 10.31], [5.08, 6.23, 10.75], [3.63, 1.01, 10.97], [3.63, 3.8, 10.97], [5.08, 0.22, 11.46], [3.63, 3.58, 12.69], [5.08, 7.6, 13.17], [5.08, 2.78, 13.19], [3.63, 5.17, 13.39], [5.08, 6.0, 13.84], [5.08, 1.38, 14.22], [3.63, 1.41, 15.16], [5.08, 6.19, 15.57], [3.63, 6.22, 16.52], [3.63, 1.59, 16.89], [5.08, 2.43, 17.34], [3.63, 4.82, 17.54], [3.63, 0.0, 17.56], [5.08, 4.01, 18.04], [3.63, 7.38, 19.27], [5.08, 3.78, 19.74], [5.08, 6.57, 19.76], [3.63, 1.36, 20.0], [5.07, 2.2, 20.45], [5.08, 5.17, 20.78], [3.62, 5.18, 21.71], [5.05, 2.44, 22.17], [3.63, 2.53, 23.2], [3.6, 5.28, 23.45], [5.05, 6.18, 23.79], [3.71, 1.03, 24.17], [3.58, 3.82, 24.29], [5.19, 0.16, 24.35], [2.64, 7.59, 47.22], [2.64, 4.11, 47.22], [4.47, 2.05, 46.78], [1.37, 5.85, 46.42], [4.34, 3.91, 46.21], [4.34, 0.18, 46.21], [1.92, 2.05, 46.34], [4.72, 5.84, 45.93], [0.42, 0.48, 45.22], [0.41, 3.61, 45.22], [3.33, 0.52, 44.5], [3.31, 3.55, 44.51], [1.82, 5.84, 44.15], [4.92, 2.05, 43.61], [1.59, 3.95, 43.53], [1.59, 0.14, 43.53], [4.18, 5.84, 43.49], [1.42, 2.05, 42.91], [5.66, 7.37, 42.42], [5.66, 4.32, 42.42], [2.77, 7.38, 41.83], [2.77, 4.31, 41.83], [4.32, 2.04, 41.33], [1.23, 5.84, 40.82], [4.5, 3.94, 40.74], [4.5, 0.15, 40.74], [1.96, 2.05, 40.65], [4.68, 5.84, 40.14], [0.43, 0.51, 39.65], [0.42, 3.58, 39.64], [3.33, 0.51, 39.04], [3.33, 3.58, 39.05], [1.78, 5.84, 38.55], [4.87, 2.04, 38.04], [1.6, 3.95, 37.95], [1.6, 0.15, 37.95], [4.14, 5.84, 37.87], [1.42, 2.05, 37.36], [5.68, 7.38, 36.86], [5.67, 4.31, 36.86], [2.77, 7.38, 36.26], [2.77, 4.31, 36.26], [4.32, 2.04, 35.76], [1.23, 5.84, 35.25], [4.5, 3.94, 35.17], [4.5, 0.15, 35.17], [1.96, 2.05, 35.08], [4.68, 5.84, 34.57], [0.43, 0.51, 34.08], [0.42, 3.58, 34.07], [3.33, 0.51, 33.47], [3.33, 3.58, 33.48], [1.78, 5.84, 32.98], [4.87, 2.04, 32.47], [1.6, 3.95, 32.38], [1.6, 0.15, 32.38], [4.14, 5.84, 32.3], [1.42, 2.05, 31.79], [5.68, 7.38, 31.28], [5.67, 4.31, 31.29], [2.74, 7.37, 30.68], [2.75, 4.29, 30.69], [4.28, 2.04, 30.21], [1.27, 5.85, 29.62], [4.55, 3.93, 29.62], [4.51, 0.15, 29.63], [1.96, 2.04, 29.47], [4.72, 5.84, 29.02], [0.38, 0.53, 28.61], [0.44, 3.64, 28.38], [3.44, 0.46, 27.83], [3.45, 3.55, 27.92], [1.98, 5.77, 27.3], [4.95, 2.06, 26.89], [1.82, 3.85, 26.7], [1.74, 0.07, 26.75], [4.26, 5.66, 26.81], [1.45, 1.97, 26.33], [5.56, 7.49, 25.94], [0.26, 4.02, 25.45]], "relaxed_positions_A": [[0.72, 7.37, 6.72], [2.18, 3.79, 6.54], [2.18, 6.57, 6.66], [0.73, 1.39, 6.84], [2.18, 2.33, 7.25], [2.18, 5.01, 7.62], [0.73, 5.27, 8.57], [2.18, 2.35, 9.0], [0.73, 2.41, 9.95], [0.72, 5.4, 10.31], [2.18, 6.23, 10.75], [0.73, 1.01, 10.97], [0.73, 3.8, 10.97], [2.18, 0.22, 11.46], [0.73, 3.58, 12.69], [2.18, 7.6, 13.17], [2.18, 2.78, 13.19], [0.73, 5.17, 13.39], [2.18, 6.0, 13.84], [2.18, 1.38, 14.22], [0.73, 1.41, 15.16], [2.18, 6.19, 15.57], [0.73, 6.22, 16.52], [0.73, 1.59, 16.89], [2.18, 2.43, 17.34], [0.73, 4.82, 17.54], [0.73, 0.0, 17.56], [2.18, 4.01, 18.04], [0.73, 7.38, 19.27], [2.17, 3.78, 19.74], [2.18, 6.57, 19.75], [0.73, 1.36, 20.02], [2.18, 2.21, 20.46], [2.19, 5.17, 20.77], [0.74, 5.2, 21.72], [2.21, 2.48, 22.17], [0.73, 2.44, 23.08], [0.74, 5.41, 23.42], [2.2, 6.22, 23.89], [0.8, 0.94, 23.86], [0.64, 3.84, 24.13], [2.23, 0.22, 24.59], [3.63, 7.37, 6.72], [5.08, 3.79, 6.54], [5.08, 6.57, 6.66], [3.63, 1.39, 6.84], [5.08, 2.33, 7.25], [5.08, 5.01, 7.62], [3.63, 5.27, 8.57], [5.08, 2.35, 9.0], [3.63, 2.41, 9.95], [3.63, 5.4, 10.31], [5.08, 6.23, 10.75], [3.63, 1.01, 10.97], [3.63, 3.8, 10.97], [5.08, 0.22, 11.46], [3.63, 3.58, 12.69], [5.08, 7.6, 13.17], [5.08, 2.78, 13.19], [3.63, 5.17, 13.39], [5.08, 6.0, 13.84], [5.08, 1.38, 14.22], [3.63, 1.41, 15.16], [5.08, 6.19, 15.57], [3.63, 6.22, 16.52], [3.63, 1.59, 16.89], [5.08, 2.43, 17.34], [3.63, 4.82, 17.54], [3.63, 0.0, 17.56], [5.08, 4.01, 18.04], [3.63, 7.38, 19.27], [5.08, 3.79, 19.75], [5.08, 6.57, 19.76], [3.63, 1.36, 20.0], [5.07, 2.21, 20.45], [5.08, 5.17, 20.78], [3.62, 5.19, 21.71], [5.06, 2.44, 22.17], [3.63, 2.53, 23.21], [3.6, 5.28, 23.44], [5.05, 6.16, 23.83], [3.72, 1.03, 24.18], [3.55, 3.82, 24.27], [5.19, 0.16, 24.37], [2.69, 7.55, 47.22], [2.69, 4.07, 47.22], [4.52, 2.01, 46.78], [1.43, 5.81, 46.42], [4.4, 3.87, 46.21], [4.39, 0.15, 46.21], [1.97, 2.01, 46.34], [4.77, 5.81, 45.93], [0.47, 0.45, 45.22], [0.47, 3.57, 45.22], [3.39, 0.49, 44.5], [3.37, 3.51, 44.51], [1.87, 5.81, 44.15], [4.97, 2.01, 43.61], [1.65, 3.91, 43.53], [1.65, 0.11, 43.53], [4.23, 5.81, 43.49], [1.47, 2.01, 42.91], [5.72, 7.33, 42.42], [5.71, 4.28, 42.42], [2.83, 7.34, 41.83], [2.82, 4.27, 41.83], [4.37, 2.01, 41.33], [1.29, 5.81, 40.82], [4.56, 3.91, 40.74], [4.56, 0.11, 40.74], [2.02, 2.01, 40.65], [4.74, 5.81, 40.14], [0.49, 0.47, 39.65], [0.48, 3.54, 39.64], [3.39, 0.47, 39.04], [3.38, 3.54, 39.05], [1.84, 5.81, 38.55], [4.92, 2.01, 38.04], [1.65, 3.91, 37.95], [1.65, 0.11, 37.95], [4.19, 5.81, 37.87], [1.47, 2.01, 37.36], [5.73, 7.34, 36.86], [5.72, 4.27, 36.86], [2.83, 7.34, 36.26], [2.82, 4.27, 36.26], [4.37, 2.01, 35.76], [1.29, 5.81, 35.25], [4.56, 3.91, 35.17], [4.56, 0.11, 35.17], [2.02, 2.01, 35.08], [4.74, 5.81, 34.57], [0.49, 0.47, 34.08], [0.48, 3.54, 34.07], [3.39, 0.47, 33.47], [3.38, 3.54, 33.48], [1.84, 5.81, 32.98], [4.92, 2.01, 32.47], [1.65, 3.91, 32.38], [1.65, 0.11, 32.38], [4.19, 5.81, 32.3], [1.47, 2.01, 31.79], [5.73, 7.34, 31.28], [5.72, 4.27, 31.29], [2.79, 7.32, 30.7], [2.84, 4.27, 30.69], [4.35, 2.0, 30.21], [1.31, 5.82, 29.64], [4.58, 3.9, 29.59], [4.55, 0.1, 29.63], [2.01, 1.99, 29.5], [4.75, 5.8, 28.97], [0.42, 0.5, 28.62], [0.51, 3.57, 28.42], [3.41, 0.43, 27.88], [3.44, 3.53, 27.91], [1.93, 5.73, 27.34], [4.94, 1.98, 26.97], [1.73, 3.8, 26.72], [1.7, 0.05, 26.78], [4.19, 5.63, 26.75], [1.46, 1.94, 26.23], [5.55, 7.47, 25.97], [0.19, 3.94, 25.47]], "largest_force_eV_per_A": 0.061}, "notes_on_the_results": {"warnings": ["The slab of Si₃N₄ carries a field, by which its levels are put 0.36 eV higher at the interface than in its middle. The values are less sure for that.", "Alone, the slab of Si₃N₄ has states deep in its gap, as a face that isn't fully reconstructed does. Its bare levels, the dipole and the work may therefore be far from a real surface's.", "Alone, the slab of LaRhO₃ has states deep in its gap, as a face that isn't fully reconstructed does. Its bare levels, the dipole and the work may therefore be far from a real surface's."]}, "run_times": ["structure search with the learned potential PET-MAD and D3 (164 atoms): 648 s on 16 vCPUs (AMD EPYC).", "r²SCAN+rVV10 potentials and edges of a bulk crystal in our DFT code, 2 runs (14 to 20 atoms): 6 to 7 s each on 16 vCPUs (AMD EPYC).", "HSE06 band edges of a bulk crystal in our DFT code (14 atoms): 12 s on 16 vCPUs (AMD EPYC).", "HSE06 band edges of a bulk crystal in our DFT code (20 atoms): 7 s on 60 vCPUs (AMD EPYC).", "r²SCAN+rVV10 relaxation of a slab in our DFT code, 3 runs (80 to 164 atoms): 85 to 531 s each on 16 vCPUs (AMD EPYC, Intel Xeon).", "r²SCAN+rVV10 single point of a slab in our DFT code, 3 runs (80 to 164 atoms): 44 to 173 s each on 16 vCPUs (AMD EPYC, Intel Xeon)."]}